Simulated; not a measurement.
{"formula": "Fr4RbHg3F12", "space_group": "Im-3m", "property": "magnetic ground state among collinear orders", "method": {"name": "r²SCAN", "program": "dft", "known_error": "On oxides and halides that come out as metals without a U in our tests, it told rightly whether a magnet has a net moment or is an antiferromagnet in 25 of 44, and gave moments to 32 of 38 that have no magnetic order."}, "notes": ["The moments are spins alone, and a site's is that within a sphere whose radius is about 0.4 of its atom's shortest bond.", "A label such as F1 counts that element's sites, in the structure's order.", "The values with spin–orbit coupling rest on a further run, with no atom moved and the spins started along c. All the others leave it out.", "Nearly all the compounds of Fr from which the hull is built are copies of like elements' compounds, so a missing competing phase is likelier than usual.", "Without a U, r²SCAN can turn an insulating oxide or halide with moments into a metal.", "r²SCAN can give a metal moments that are too large, or that the real one lacks, and can choose the wrong order."], "caution": "Some of these results are doubtful; see the notes after them.", "structure": {"cell": {"a": 9.431}, "sites": [["Fr", "8c", 0.25, 0.25, 0.25], ["Rb", "2a", 0, 0, 0], ["Hg", "6b", 0, 0.5, 0.5], ["F", "12d", 0.25, 0, 0.5], ["F", "12e", 0.2774, 0, 0]], "relaxed_in": "r²SCAN", "starting_structure": "a guess, made by putting other elements into another crystal's structure, with its cell estimated from like compounds, by learned potentials and a fit to DFT's volumes"}, "values": {"magnetic_order": "ferromagnetic", "kind_of_order_is_decided_in_this_method": false, "net_moment_μB_per_formula_unit": 1.0, "magnetisation_T": 0.028, "site_moments_μB": {"Hg": 0.11, "F1": 0.06, "F2": 0.06}, "spin_polarisation_at_fermi_level_percent": -98, "whole_band_gap_of_the_insulating_spin_eV": 3.04, "with_spin_orbit": {"net_spin_moment_μB_per_formula_unit": 0.96}, "without_it_on_the_same_k_points": {"net_spin_moment_μB_per_formula_unit": 1.0}, "list_of_orders": [{"order": "parallel spins", "energy_meV_per_magnetic_atom": 0}, {"order": "no moments", "energy_meV_per_magnetic_atom": 13.0}]}, "ground_state": {"method": "r²SCAN", "program": "dft", "energy_above_hull_meV_per_atom": 0}, "notes_on_the_results": {"notes": ["A rougher run with slight opposed spins ended close enough in energy to parallel spins that those may not be the lowest, so the kind of order isn't decided.", "By their coarse meshes of k-points, the list's energies can be several meV off.", "The polarisation is averaged over about 0.1 eV, and is negative since it favours the minority spin.", "The pairs that F bridges at over 140° are Hg–F–Hg at 4.72 Å (180°).", "This is the lowest state found from five collinear starts. The list's distances and energies, per Hg, are from rougher runs with fewer k-points, on the structure relaxed from parallel spins. With the full k-points, and relaxed only where that promised a gain, the best other state lies 16.2 meV per Hg higher. One rougher run, whose opposed spins are slight within the atomic spheres, ended 6.3 meV per Hg above parallel spins, and isn't counted among the other states. So parallel spins may lead by less or not at all.", "The ground state's Fermi level lies about 0.2 eV below a gap of about 2.7 eV, with 1 hole between them for every 20 atoms. A functional without exact exchange, or a high symmetry, can spread out a carrier that the real crystal traps. It is a half-metal, with its gap in the majority spin."]}}